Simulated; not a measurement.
{"material": "Fm-3m Ca(110) on P3₁21 GeO₂(10-10)", "family": "metals on semiconductors and insulators", "design": {"substrate": "GeO2 P3_121", "film": "Ca", "fit": 1}, "method": "One abrupt interface between two stoichiometric slabs in vacuum, at 0 K, with the film strained to the substrate. Indices are on the axes of each space group's standard setting. Each crystal was relaxed beforehand in r²SCAN+rVV10 in VASP. The learned potential PET-MAD ranked its faces and endings, and with D3 chose the arrangement, and but for magnetic metals and some other magnets set the film's thinning and inner displacements and each slab's far face, which DFT holds as they are. r²SCAN+rVV10 in our DFT code (PAW, 480 eV, dipole correction) relaxed up to 6 Å on each side of the interface, and the same atoms of each slab alone, for up to three pairs of endings. The values are those of the pair whose joined cell has the lowest energy in that DFT, once their unlike far faces are allowed for. The joined cells have the same atoms, and what one far face costs more than another is taken from single points of the same method, on slabs as wide as one repeat of the ending, which have those far faces, as the potential relaxed them, under the same top. Band edges are those of the unstrained bulk crystals in HSE06, plus any spin–orbit shift, lined up by the atoms' potentials in each slab's middle, and followed to the interface along any field there. The spin–orbit shifts of GeO₂ are from r²SCAN in VASP.", "check_against_measurements": {"summary": "The barriers were compared with published measurements on 249 pairs, whatever face was measured and with a pair's two barriers related by its measured gap, and were 0.45 eV off for electrons and 0.53 for holes (root mean square), with the largest misses on wide gaps. Their differences between two substrates under one metal beat predicting none, though for electrons only narrowly without the gaps of over 5 eV, but those between two metals on one substrate didn't: they were 0.44 eV off against 0.38, though 70% of those measured at 0.2 eV or more had the right sign. The works were compared with those of 62 pairs, mostly from liquid drops on ceramics or glass and then raised by 28% (the median by which the solid metals' calculated surface energies exceed their liquids' measured surface tensions), and were 0.76 J/m² too high on average, most of all on nitrides, SiC and diamond, and their differences were worse than predicting none (1.04 against 0.54 J/m²). The dipole is unchecked. Where two metals' barriers were calculated to differ by 0.65 eV or more, the measured difference was typically a third of that, so a ranking of metals is the calculation's, and may not hold in real contacts. The 25 electron barriers that were calculated at 0.6 eV or less, with 1.5 eV or more for holes, were 0.5 eV too low on average. About a fifth of the library was added after this comparison: most of its magnets, ordered alloys and semimetals, every crystal of over 24 atoms, and those with Pr, Nd or a noble gas. Eleven electron barriers with those metals, seven of them Cr's, were then 0.77 eV off, or 0.43 without Cr on BN, which was 2.2 eV too low. Three more were stopped unfinished.", "properties": {"electron barrier": {"bar": "missed, with an error in a change of substrate of 0.63 eV, against a bar of 0.40 and 1.31 for predicting no change", "least_change_taken_as_resolved": "0.65 eV"}, "hole barrier": {"bar": "missed, with an error in a change of substrate of 0.80 eV, against a bar of 0.40 and 1.71 for predicting no change", "least_change_taken_as_resolved": "0.8 eV"}}, "failed": {"a barrier's change between two metals on one substrate": "an error of 0.44 eV, against a bar of 0.40 and 0.38 for predicting no change", "work of separation": "an error in a change of 1.04 J/m², against a bar of 0.45 and 0.54 for predicting no change"}}, "known_limit": "Against measurements of liquid metals on crystals with a gap, this method's works of separation did worse than predicting no change. They are those of ideal, clean faces, and can be many times the measured ones, above all on diamond, SiC and nitrides.", "warnings": ["Nothing tests how far the two crystals would react in time, or whether this interface could be grown. Other faces, endings or oxygen contents can give very different values."], "caution": "Some of these results are doubtful; see the notes after them.", "substrate": {"formula": "GeO2", "space_group": "P3_121", "lattice_lengths_A": [4.927, 4.927, 5.651], "face": "(10-10)", "cells_in_the_ending": 1, "outer_planes_before_relaxing": "O, Ge at 0.4 Å, O at 0.7 Å, O at 1.7 Å", "on_the_relaxed_bare_face": "each element's outermost atom lies at a depth of 0.0 Å for O and 0.9 Å for Ge", "hse06_gap_eV": 5.43, "r2scan_rvv10_gap_without_spin_orbit_coupling_eV": 4.14, "spin_orbit_coupling_included": true, "bare_ionisation_energy_eV": 9.7, "bare_electron_affinity_eV": 4.27}, "film": {"formula": "Ca", "space_group": "Fm-3m", "lattice_lengths_A": [5.555, 5.555, 5.555], "face": "(110)", "cells_in_the_ending": 1, "outer_planes_before_relaxing": "Ca, Ca at 2.0 Å", "note": "The lattice lengths are the unstrained crystal's, and the bare levels the strained film's.", "bare_work_function_eV": 2.9}, "fit": "5 cells of Ca(110) on 4 of GeO₂(10-10), with [001] along [0001], in 111.4 Å² and 210 atoms; the film is strained by +1.7% and +0.4% in the plane and −0.5% along its normal", "values": {"electron_barrier_eV": 0.03, "hole_barrier_eV": 5.4, "work_of_separation_J_per_m2": 3.18, "shortest_distance_across_A": 2.21, "interface_dipole_eV": -1.4}, "standard_errors": {"electron_barrier_eV": 0.2, "hole_barrier_eV": 0.2, "interface_dipole_eV": 0.2}, "definitions": {"electron_barrier_eV": "The substrate's conduction edge less the Fermi level.", "hole_barrier_eV": "The Fermi level less the substrate's valence edge.", "work_of_separation_J_per_m2": "The energy to part the interface into two relaxed slabs, with the film still strained.", "shortest_distance_across_A": "The shortest distance between an atom of the substrate and one of the film.", "interface_dipole_eV": "How far joining raises the film's levels against the substrate's, from where a common vacuum level puts them.", "standard_errors": "Rough allowances for tied endings, a field in a slab, charge in r²SCAN's bands or a semimetal's gap on the k-mesh. They aren't statistical, and leave out the method's own error."}, "search": ["the learned potential PET-MAD, with D3's dispersion, relaxed 32 placings of 2 pairs of endings, and has a work of separation of 3.38 J/m² for this one", "GeO₂ ends, before relaxing and in one cell of its face, in O, Ge at 0.4 Å, O at 0.7 Å, O at 1.7 Å"], "other_endings": null, "bonding": "shortest distance across 2.21 Å (Ca–O, the film's atom first); contacts within 1.17 times their covalent radii and 0.7 Å of both atoms' shortest: Ca–O 19.8 per nm² at 2.21–2.61 Å, Ca–Ge 1.8 per nm² at 2.87–2.92 Å", "structure": {"cell_A": [[0.0, 5.651, 0.0], [-19.71, 0.0, 0.0], [0.0, 0.0, 44.8]], "symbols": "O O Ge Ge O O O Ge O O O Ge Ge O O O Ge O O O Ge Ge O O O Ge O O O Ge Ge O O O Ge O O O Ge Ge O O O Ge O O O Ge Ge O O O Ge O O O Ge Ge O O O Ge O O O Ge Ge O O O Ge O O O Ge Ge O O O Ge O O O Ge Ge O O O Ge O O O Ge Ge O O O Ge O O O Ge Ge O O O Ge O O O Ge Ge O O O Ge O O O Ge Ge O O O Ge O O O Ge Ge O O O Ge O O O Ge Ge O O O Ge O O O Ge Ge O O O Ge O O O Ge Ge O O O Ge O O O Ge Ge O O O Ge O O O Ge Ge O O O Ge O Ca Ca Ca Ca Ca Ca Ca Ca Ca Ca Ca Ca Ca Ca Ca Ca Ca Ca Ca Ca Ca Ca Ca Ca Ca Ca Ca Ca Ca Ca", "substrate_atoms": 180, "positions_from_the_learned_potential_A": [[-13.5, 1.76, 6.94], [-12.9, 4.44, 7.34], [-11.42, 4.08, 8.08], [-13.66, 0.38, 7.82], [-10.38, 5.41, 8.19], [-10.99, 2.59, 8.77], [-12.96, 0.46, 9.49], [-12.07, 1.86, 9.99], [-13.06, 3.27, 10.35], [-11.03, 1.38, 11.3], [-10.41, 4.26, 11.65], [-13.68, 3.77, 11.9], [-11.22, 0.0, 12.35], [-12.88, 5.16, 12.59], [-13.49, 2.37, 12.94], [-10.59, 0.49, 13.91], [-14.52, 1.88, 14.26], [-10.59, 3.28, 14.61], [-13.49, 1.4, 15.58], [-12.88, 4.26, 15.93], [-11.22, 3.77, 16.16], [-13.68, 0.0, 16.62], [-10.41, 5.16, 16.85], [-11.02, 2.37, 17.21], [-13.06, 0.49, 18.17], [-12.06, 1.88, 18.53], [-13.06, 3.28, 18.88], [-11.02, 1.4, 19.84], [-10.41, 4.26, 20.2], [-13.68, 3.77, 20.43], [-11.22, 0.0, 20.89], [-12.88, 5.16, 21.12], [-13.49, 2.37, 21.47], [-10.57, 0.46, 22.47], [-14.56, 1.87, 22.72], [-10.64, 3.23, 23.2], [-13.62, 1.53, 24.18], [-12.87, 4.4, 24.28], [-11.29, 3.78, 24.69], [-13.75, 0.04, 25.05], [-10.36, 5.09, 25.5], [-11.4, 2.78, 26.14], [-13.22, 0.29, 26.71], [-12.15, 1.75, 27.49], [-13.33, 3.04, 28.08], [-8.57, 1.76, 6.94], [-7.98, 4.44, 7.34], [-6.49, 4.08, 8.08], [-8.73, 0.38, 7.82], [-5.45, 5.41, 8.19], [-6.06, 2.59, 8.77], [-8.03, 0.46, 9.49], [-7.14, 1.86, 9.99], [-8.13, 3.27, 10.35], [-6.1, 1.38, 11.3], [-5.48, 4.26, 11.65], [-8.76, 3.77, 11.9], [-6.29, 0.0, 12.35], [-7.95, 5.16, 12.59], [-8.56, 2.37, 12.94], [-5.66, 0.49, 13.91], [-9.59, 1.88, 14.26], [-5.66, 3.28, 14.61], [-8.56, 1.4, 15.58], [-7.95, 4.26, 15.93], [-6.29, 3.77, 16.16], [-8.75, 0.0, 16.62], [-5.49, 5.16, 16.85], [-6.1, 2.37, 17.21], [-8.13, 0.49, 18.17], [-7.13, 1.88, 18.53], [-8.13, 3.28, 18.88], [-6.1, 1.4, 19.84], [-5.49, 4.26, 20.2], [-8.75, 3.77, 20.43], [-6.29, 0.0, 20.89], [-7.95, 5.16, 21.12], [-8.56, 2.37, 21.47], [-5.64, 0.43, 22.47], [-9.6, 1.88, 22.76], [-5.56, 3.03, 23.54], [-8.7, 1.54, 24.24], [-7.84, 4.45, 24.31], [-6.3, 3.84, 24.86], [-8.73, 0.06, 25.14], [-5.31, 5.21, 25.44], [-6.65, 3.03, 26.39], [-8.04, 0.37, 26.72], [-6.54, 1.41, 27.36], [-7.54, 2.14, 28.8], [-3.64, 1.76, 6.94], [-3.05, 4.44, 7.34], [-1.57, 4.08, 8.08], [-3.81, 0.38, 7.82], [-0.53, 5.41, 8.19], [-1.14, 2.59, 8.77], [-3.1, 0.46, 9.49], [-2.22, 1.86, 9.99], [-3.2, 3.27, 10.35], [-1.17, 1.38, 11.3], [-0.55, 4.26, 11.65], [-3.83, 3.77, 11.9], [-1.36, 0.0, 12.35], [-3.02, 5.16, 12.59], [-3.63, 2.37, 12.94], [-0.74, 0.49, 13.91], [-4.66, 1.88, 14.26], [-0.74, 3.28, 14.61], [-3.63, 1.4, 15.58], [-3.02, 4.26, 15.93], [-1.36, 3.77, 16.16], [-3.83, 0.0, 16.62], [-0.56, 5.16, 16.85], [-1.17, 2.37, 17.21], [-3.2, 0.49, 18.17], [-2.2, 1.88, 18.53], [-3.2, 3.28, 18.88], [-1.17, 1.4, 19.84], [-0.56, 4.26, 20.2], [-3.83, 3.77, 20.43], [-1.36, 0.0, 20.89], [-3.02, 5.16, 21.12], [-3.63, 2.37, 21.47], [-0.71, 0.43, 22.47], [-4.58, 1.78, 22.79], [-0.79, 3.19, 23.2], [-3.37, 1.2, 23.94], [-2.95, 4.03, 24.95], [-1.26, 3.57, 24.82], [-3.63, 5.65, 25.14], [-0.47, 5.02, 25.5], [-0.75, 2.31, 25.91], [-3.1, 0.64, 26.7], [-1.47, 1.44, 27.37], [-1.88, 3.07, 28.21], [-18.43, 1.76, 6.94], [-17.83, 4.44, 7.34], [-16.35, 4.08, 8.08], [-18.59, 0.38, 7.82], [-15.31, 5.41, 8.19], [-15.92, 2.59, 8.77], [-17.88, 0.46, 9.49], [-17.0, 1.86, 9.99], [-17.98, 3.27, 10.35], [-15.96, 1.38, 11.3], [-15.34, 4.26, 11.65], [-18.61, 3.77, 11.9], [-16.15, 0.0, 12.35], [-17.8, 5.16, 12.59], [-18.41, 2.37, 12.94], [-15.52, 0.49, 13.91], [-19.45, 1.88, 14.26], [-15.52, 3.28, 14.61], [-18.41, 1.4, 15.58], [-17.8, 4.26, 15.93], [-16.15, 3.77, 16.16], [-18.61, 0.0, 16.62], [-15.34, 5.16, 16.85], [-15.95, 2.37, 17.21], [-17.98, 0.49, 18.17], [-16.98, 1.88, 18.53], [-17.98, 3.28, 18.88], [-15.95, 1.4, 19.84], [-15.34, 4.26, 20.2], [-18.61, 3.77, 20.43], [-16.15, 0.0, 20.89], [-17.8, 5.16, 21.12], [-18.41, 2.37, 21.47], [-15.49, 0.43, 22.47], [-19.45, 1.85, 22.74], [-15.63, 3.21, 23.11], [-18.36, 1.39, 24.05], [-17.87, 4.19, 24.46], [-16.23, 3.63, 24.67], [-18.58, 0.02, 25.07], [-15.36, 5.03, 25.4], [-15.97, 2.5, 25.99], [-18.02, 0.34, 26.71], [-16.68, 1.48, 27.39], [-17.55, 2.94, 28.13], [-1.73, 1.95, 37.86], [-19.46, 4.78, 36.0], [-1.72, 1.96, 34.07], [-19.47, 4.83, 32.14], [-1.81, 2.05, 30.28], [-19.42, 4.21, 27.76], [-5.67, 1.95, 37.86], [-3.7, 4.78, 36.0], [-5.66, 1.96, 34.07], [-3.78, 4.76, 32.16], [-5.83, 1.77, 30.31], [-3.58, 4.5, 28.15], [-9.61, 1.95, 37.86], [-7.64, 4.78, 36.0], [-9.6, 1.96, 34.07], [-7.69, 4.7, 32.22], [-9.5, 1.72, 29.82], [-7.58, 4.27, 28.21], [-13.56, 1.95, 37.86], [-11.58, 4.78, 36.0], [-13.54, 1.96, 34.07], [-11.5, 4.78, 32.05], [-13.47, 2.07, 30.18], [-11.55, 4.58, 27.77], [-17.5, 1.95, 37.86], [-15.52, 4.78, 36.0], [-17.49, 1.96, 34.07], [-15.47, 4.84, 32.11], [-17.48, 2.09, 30.24], [-15.24, 4.26, 27.69]], "relaxed_positions_A": [[-13.5, 1.76, 6.94], [-12.9, 4.44, 7.34], [-11.42, 4.08, 8.08], [-13.66, 0.38, 7.82], [-10.38, 5.41, 8.19], [-10.99, 2.59, 8.77], [-12.96, 0.46, 9.49], [-12.07, 1.86, 9.99], [-13.06, 3.27, 10.35], [-11.03, 1.38, 11.3], [-10.41, 4.26, 11.65], [-13.68, 3.77, 11.9], [-11.22, 0.0, 12.35], [-12.88, 5.16, 12.59], [-13.49, 2.37, 12.94], [-10.59, 0.49, 13.91], [-14.52, 1.88, 14.26], [-10.59, 3.28, 14.61], [-13.49, 1.4, 15.58], [-12.88, 4.26, 15.93], [-11.22, 3.77, 16.16], [-13.68, 0.0, 16.62], [-10.41, 5.16, 16.85], [-11.02, 2.37, 17.21], [-13.06, 0.49, 18.17], [-12.06, 1.88, 18.53], [-13.06, 3.28, 18.88], [-11.02, 1.4, 19.84], [-10.41, 4.26, 20.2], [-13.68, 3.77, 20.43], [-11.22, 0.0, 20.89], [-12.88, 5.16, 21.12], [-13.49, 2.37, 21.47], [-10.57, 0.47, 22.45], [-14.55, 1.89, 22.75], [-10.67, 3.25, 23.14], [-13.6, 1.56, 24.19], [-12.87, 4.43, 24.2], [-11.3, 3.79, 24.66], [-13.72, 0.04, 25.04], [-10.38, 5.11, 25.49], [-11.41, 2.77, 26.09], [-13.17, 0.23, 26.7], [-12.04, 1.7, 27.5], [-13.25, 2.95, 28.05], [-8.57, 1.76, 6.94], [-7.98, 4.44, 7.34], [-6.49, 4.08, 8.08], [-8.73, 0.38, 7.82], [-5.45, 5.41, 8.19], [-6.06, 2.59, 8.77], [-8.03, 0.46, 9.49], [-7.14, 1.86, 9.99], [-8.13, 3.27, 10.35], [-6.1, 1.38, 11.3], [-5.48, 4.26, 11.65], [-8.76, 3.77, 11.9], [-6.29, 0.0, 12.35], [-7.95, 5.16, 12.59], [-8.56, 2.37, 12.94], [-5.66, 0.49, 13.91], [-9.59, 1.88, 14.26], [-5.66, 3.28, 14.61], [-8.56, 1.4, 15.58], [-7.95, 4.26, 15.93], [-6.29, 3.77, 16.16], [-8.75, 0.0, 16.62], [-5.49, 5.16, 16.85], [-6.1, 2.37, 17.21], [-8.13, 0.49, 18.17], [-7.13, 1.88, 18.53], [-8.13, 3.28, 18.88], [-6.1, 1.4, 19.84], [-5.49, 4.26, 20.2], [-8.75, 3.77, 20.43], [-6.29, 0.0, 20.89], [-7.95, 5.16, 21.12], [-8.56, 2.37, 21.47], [-5.63, 0.43, 22.44], [-9.61, 1.9, 22.78], [-5.62, 3.05, 23.46], [-8.72, 1.57, 24.25], [-7.87, 4.51, 24.23], [-6.35, 3.85, 24.81], [-8.74, 0.08, 25.15], [-5.37, 5.23, 25.37], [-6.78, 3.04, 26.32], [-8.03, 0.38, 26.73], [-6.49, 1.46, 27.33], [-7.49, 2.14, 28.78], [-3.64, 1.76, 6.94], [-3.05, 4.44, 7.34], [-1.57, 4.08, 8.08], [-3.81, 0.38, 7.82], [-0.53, 5.41, 8.19], [-1.14, 2.59, 8.77], [-3.1, 0.46, 9.49], [-2.22, 1.86, 9.99], [-3.2, 3.27, 10.35], [-1.17, 1.38, 11.3], [-0.55, 4.26, 11.65], [-3.83, 3.77, 11.9], [-1.36, 0.0, 12.35], [-3.02, 5.16, 12.59], [-3.63, 2.37, 12.94], [-0.74, 0.49, 13.91], [-4.66, 1.88, 14.26], [-0.74, 3.28, 14.61], [-3.63, 1.4, 15.58], [-3.02, 4.26, 15.93], [-1.36, 3.77, 16.16], [-3.83, 0.0, 16.62], [-0.56, 5.16, 16.85], [-1.17, 2.37, 17.21], [-3.2, 0.49, 18.17], [-2.2, 1.88, 18.53], [-3.2, 3.28, 18.88], [-1.17, 1.4, 19.84], [-0.56, 4.26, 20.2], [-3.83, 3.77, 20.43], [-1.36, 0.0, 20.89], [-3.02, 5.16, 21.12], [-3.63, 2.37, 21.47], [-0.71, 0.45, 22.45], [-4.59, 1.79, 22.81], [-0.8, 3.22, 23.16], [-3.4, 1.22, 23.98], [-2.99, 4.04, 24.86], [-1.32, 3.52, 24.8], [-3.67, 5.64, 25.18], [-0.46, 4.9, 25.53], [-0.89, 2.13, 25.75], [-3.11, 0.56, 26.74], [-1.43, 1.37, 27.33], [-1.81, 3.0, 28.16], [-18.43, 1.76, 6.94], [-17.83, 4.44, 7.34], [-16.35, 4.08, 8.08], [-18.59, 0.38, 7.82], [-15.31, 5.41, 8.19], [-15.92, 2.59, 8.77], [-17.88, 0.46, 9.49], [-17.0, 1.86, 9.99], [-17.98, 3.27, 10.35], [-15.96, 1.38, 11.3], [-15.34, 4.26, 11.65], [-18.61, 3.77, 11.9], [-16.15, 0.0, 12.35], [-17.8, 5.16, 12.59], [-18.41, 2.37, 12.94], [-15.52, 0.49, 13.91], [-19.45, 1.88, 14.26], [-15.52, 3.28, 14.61], [-18.41, 1.4, 15.58], [-17.8, 4.26, 15.93], [-16.15, 3.77, 16.16], [-18.61, 0.0, 16.62], [-15.34, 5.16, 16.85], [-15.95, 2.37, 17.21], [-17.98, 0.49, 18.17], [-16.98, 1.88, 18.53], [-17.98, 3.28, 18.88], [-15.95, 1.4, 19.84], [-15.34, 4.26, 20.2], [-18.61, 3.77, 20.43], [-16.15, 0.0, 20.89], [-17.8, 5.16, 21.12], [-18.41, 2.37, 21.47], [-15.48, 0.45, 22.44], [-19.45, 1.87, 22.76], [-15.63, 3.21, 23.13], [-18.38, 1.38, 24.07], [-17.86, 4.22, 24.33], [-16.25, 3.67, 24.68], [-18.61, -0.03, 25.06], [-15.35, 5.08, 25.36], [-16.03, 2.63, 26.07], [-17.98, 0.23, 26.68], [-16.72, 1.46, 27.42], [-17.86, 2.68, 28.13], [-1.82, 1.97, 37.88], [-19.55, 4.8, 36.01], [-1.8, 1.98, 34.08], [-19.55, 4.87, 32.17], [-1.78, 2.07, 30.28], [-19.42, 4.28, 27.86], [-5.76, 1.97, 37.88], [-3.78, 4.8, 36.01], [-5.75, 1.98, 34.08], [-3.82, 4.79, 32.16], [-5.81, 1.82, 30.3], [-3.46, 4.54, 28.3], [-9.7, 1.97, 37.88], [-7.72, 4.8, 36.01], [-9.69, 1.98, 34.08], [-7.73, 4.73, 32.21], [-9.46, 1.73, 29.79], [-7.53, 4.29, 28.19], [-13.64, 1.97, 37.88], [-11.67, 4.8, 36.01], [-13.63, 1.98, 34.08], [-11.55, 4.81, 31.99], [-13.58, 2.12, 30.16], [-11.48, 4.55, 27.77], [-17.59, 1.97, 37.88], [-15.61, 4.8, 36.01], [-17.57, 1.98, 34.08], [-15.53, 4.87, 32.08], [-17.55, 2.19, 30.27], [-15.05, 4.33, 27.65]], "largest_force_eV_per_A": 0.069}, "notes_on_the_results": {"warnings": ["Alone, the slab of GeO₂ has states deep in its gap, as a face that isn't fully reconstructed does. Its bare levels, the dipole and the work may therefore be far from a real surface's, and so may the line-up where the crystals hardly bond.", "The Fermi level has reached r²SCAN's own conduction band, whose carriers hold it back, so the barriers are less sure. The edges are read just behind the relaxed atoms.", "The joined cell has rearranged, moving an atom of O in GeO₂ by 1.9 Å, and another search could end elsewhere.", "Alone, the slab of GeO₂ has rearranged, moving an atom of Ge by 1.6 Å. Its bare levels are that slab's, and the work is measured against it.", "The comparison with measurements ranked the pairs of endings by their works of separation less the learned potential's costs of cutting their faces, and wasn't repeated with this ranking."], "why_null": "Values of other_endings that aren't known to be sound are left out."}, "run_times": ["structure search with the learned potential PET-MAD and D3 (210 atoms): 1,029 s on 16 vCPUs (AMD EPYC).", "r²SCAN+rVV10 potentials and edges of a bulk crystal in our DFT code (9 atoms): 4 s on 16 vCPUs (AMD EPYC).", "HSE06 band edges of a bulk crystal in our DFT code (9 atoms): 9 s on 16 vCPUs (AMD EPYC).", "r²SCAN+rVV10 relaxation of a slab in our DFT code, 4 runs (180 to 210 atoms): 386 to 2,854 s each on 16 vCPUs (AMD EPYC, Intel Xeon).", "r²SCAN+rVV10 single point of a slab in our DFT code, 2 runs (210 atoms): 195 to 264 s each on 60 vCPUs (AMD EPYC).", "r²SCAN+rVV10 single point of a slab in our DFT code, 2 runs (180 atoms): 194 to 231 s each on 16 vCPUs (AMD EPYC, Intel Xeon).", "r²SCAN+rVV10 relaxation of a slab in our DFT code (30 atoms): 53 s on 16 vCPUs (AMD EPYC).", "r²SCAN+rVV10 single point of a slab in our DFT code (30 atoms): 110 s on 16 vCPUs (Intel Xeon).", "r²SCAN+rVV10 single points of two or three slabs that differ in their far faces, for the ranking, in our DFT code (45 to 54 atoms): 182 s on 16 vCPUs (Intel Xeon).", "HSE06 band edges of GeO₂, at listed points and over the zone, in our DFT code (9 atoms): 12 s on 16 vCPUs (Intel Xeon)."]}